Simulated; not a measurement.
{"material": "P2₁3 FeSi(110) on Fd-3m MgSc₂S₄(110)", "family": "junctions of semiconductors and insulators", "design": {"substrate": "MgSc2S4", "film": "FeSi", "fit": 1}, "method": "One abrupt interface between two stoichiometric slabs in vacuum, at 0 K, with the film strained to the substrate. Indices are on the axes of each space group's standard setting. Each crystal was relaxed beforehand in r²SCAN+rVV10 in VASP. The learned potential PET-MAD ranked its faces and endings, and with D3 chose the arrangement, and but for magnetic metals and some other magnets set the film's thinning and inner displacements and each slab's far face, which DFT holds as they are. r²SCAN+rVV10 in our DFT code (PAW, 480 eV, dipole correction) relaxed up to 6 Å on each side of the interface, and the same atoms of each slab alone, for up to three pairs of endings. The values are those of the pair with the highest work of separation less the cost of its two cuts, which is the potential's less what the bare slabs gain in DFT. Band edges are those of the unstrained bulk crystals in HSE06, plus any spin–orbit shift from r²SCAN in VASP, lined up by the atoms' potentials in each slab's middle, and followed to the interface along any field there.", "check_against_measurements": {"summary": "The valence offsets were compared with published measurements on 103 pairs, whatever face was measured, and the conduction offsets on 40, many of them derived from measured gaps. They were 0.91 and 0.93 eV off (root mean square). Half of the valence offsets were within 0.38 eV, but 19 missed by over 1 eV, and the worst by 3.9 eV. Sorted afterwards, those with a face that is said to be made neutral by a partly filled plane, or with a warning of a field, did no better than predicting no change, and those with a gap of over 6 eV were about 1.2 eV off. The work and the dipole are unchecked. About a fifth of the library was added after this comparison: most of its magnets, ordered alloys and semimetals, every crystal of over 24 atoms, and those with Pr, Nd or a noble gas.", "properties": {"valence offset": {"bar": "missed, with a mean error in a change of 0.92 eV, against a bar of 0.35 and 1.76 for predicting no change", "least_change_taken_as_resolved": "0.95 eV"}, "conduction offset": {"bar": "missed, with a mean error in a change of 0.70 eV, against a bar of 0.35 and 1.42 for predicting no change", "least_change_taken_as_resolved": "0.95 eV"}}}, "known_limit": "Our DFT code often warns that a k-mesh, which is shifted off Γ, lacks the crystal's symmetry. For 107 bulk crystals with that warning, the HSE06 gaps were within 0.1 eV of VASP's. Its effect on the slabs is untested.", "warnings": ["FeSi is taken to have no magnetic order, and so has no spin here, whether or not r²SCAN would give it a moment.", "Nothing tests how far the two crystals would react in time, or whether this interface could be grown. Other faces, endings or oxygen contents can give very different values."], "caution": "Some of these results are doubtful; see the notes after them.", "substrate": {"formula": "MgSc2S4", "space_group": "Fd-3m", "lattice_lengths_A": [10.634, 10.634, 10.634], "face": "(110)", "cells_in_the_ending": 1, "outer_planes_before_relaxing": "ScS₂, Mg₂Sc₂S₄ at 2.0 Å (the cut goes through a plane of Sc₂S₄, and leaves it partly filled, with ScS₂)", "on_the_relaxed_bare_face": "each element's outermost atom lies at a depth of 0.0 Å for S, 0.4 Å for Sc and 1.6 Å for Mg", "hse06_gap_eV": 2.61, "r2scan_rvv10_gap_without_spin_orbit_coupling_eV": 1.96, "spin_orbit_coupling_included": false, "bare_ionisation_energy_eV": 6.32, "bare_electron_affinity_eV": 3.71}, "film": {"formula": "FeSi", "space_group": "P2_13", "lattice_lengths_A": [4.399, 4.399, 4.399], "face": "(110)", "cells_in_the_ending": 1, "outer_planes_before_relaxing": "Si, FeSi at 0.6 Å, Fe₂ at 1.3 Å, FeSi at 2.1 Å", "on_the_relaxed_bare_face": "each element's outermost atom lies at a depth of 0.0 Å for Si and 0.6 Å for Fe", "note": "The lattice lengths are the unstrained crystal's, and the bare levels the strained film's.", "hse06_gap_eV": 1.46, "r2scan_rvv10_gap_without_spin_orbit_coupling_eV": 0.33, "spin_orbit_coupling_included": false, "bare_ionisation_energy_eV": 5.94, "bare_electron_affinity_eV": 4.48}, "fit": "3 cells of FeSi(110) on 1 of MgSc₂S₄(110), with [1-11] along [1-10], in 80.0 Å² and 262 atoms; the film is strained by −1.3% and −1.3% in the plane and +1.0% along its normal", "values": {"valence_offset_eV": 1.55, "conduction_offset_eV": 0.4, "work_of_separation_J_per_m2": 1.15, "shortest_distance_across_A": 2.21, "interface_dipole_eV": 1.17, "alignment": "staggered (type II), with the lower conduction edge in MgSc₂S₄ and the higher valence edge in FeSi"}, "standard_errors": {}, "definitions": {"valence_offset_eV": "The film's valence edge less the substrate's.", "conduction_offset_eV": "The film's conduction edge less the substrate's.", "work_of_separation_J_per_m2": "The energy to part the interface into two relaxed slabs, with the film still strained.", "shortest_distance_across_A": "The shortest distance between an atom of the substrate and one of the film.", "interface_dipole_eV": "How far joining raises the film's levels against the substrate's, from where a common vacuum level puts them."}, "search": ["the learned potential PET-MAD, with D3's dispersion, relaxed 32 placings, and has a work of separation of 1.35 J/m² for this one", "MgSc₂S₄ ends, before relaxing and in one cell of its face, in ScS₂, Mg₂Sc₂S₄ at 2.0 Å (the cut goes through a plane of Sc₂S₄, and leaves it partly filled, with ScS₂)", "FeSi ends, before relaxing and in one cell of its face, in Si, FeSi at 0.6 Å, Fe₂ at 1.3 Å, FeSi at 2.1 Å", "FeSi is chiral, and the search may have laid it in either hand"], "other_endings": [], "bonding": "shortest distance across 2.21 Å (Si–S, the film's atom first); contacts within 1.17 times their covalent radii and 0.7 Å of both atoms' shortest: Si–S 3.8 per nm² at 2.21–2.43 Å, Fe–S 3.8 per nm² at 2.23–2.35 Å, Fe–Sc 3.8 per nm² at 2.54–3.01 Å, Si–Mg 1.3 per nm² at 2.64 Å, Si–Sc 3.8 per nm² at 2.71–3.22 Å", "structure": {"cell_A": [[7.52, 0.0, 0.0], [0.0, 10.634, 0.0], [0.0, 0.0, 57.6]], "symbols": "S Sc S Mg Mg Sc Sc S S S S S S Sc Sc S S Mg Mg Sc Sc S S S S S S Sc Sc S S Mg Mg Sc Sc S S S S S S Sc Sc S S Mg Mg Sc Sc S S S S S S Sc Sc S S Mg Mg Sc Sc S S S S S Sc S Si Fe Si Fe Fe Fe Si Si Si Fe Si Fe Fe Fe Si Si Si Fe Si Fe Fe Fe Si Si Si Fe Si Fe Fe Fe Si Si Si Fe Si Fe Fe Fe Si Si Si Fe Si Fe Fe Fe Si Si Si Fe Si Fe Fe Fe Si Si Si Fe Si Fe Fe Fe Si Si Si Fe Si Fe Fe Fe Si Si Si Fe Si Fe Fe Fe Si Si Si Fe Si Fe Fe Fe Si Si Si Fe Si Fe Fe Fe Si Si Si Fe Si Fe Fe Fe Si Si Si Fe Si Fe Fe Fe Si Si Si Fe Si Fe Fe Fe Si Si Si Fe Si Fe Fe Fe Si Si Si Fe Si Fe Fe Fe Si Si Si Fe Si Fe Fe Fe Si Si Si Fe Si Fe Fe Fe Si Si Si Fe Si Fe Fe Fe Si Si Si Fe Si Fe Fe Fe Si Si Si Fe Si Fe Fe Fe Si Si Si Fe Si Fe Fe Fe Si Si Si Fe Si Fe Fe Fe Si Si", "substrate_atoms": 70, "positions_from_the_learned_potential_A": [[3.78, 6.37, 6.69], [3.76, 4.11, 7.21], [3.76, 1.55, 7.03], [3.76, 7.93, 8.52], [7.52, 5.18, 9.1], [2.06, 1.17, 8.87], [5.46, 1.18, 8.87], [5.6, 3.83, 8.83], [5.71, 9.4, 8.77], [1.92, 3.83, 8.82], [1.8, 9.39, 8.77], [3.76, 1.48, 10.64], [0.0, 1.29, 10.42], [0.0, 9.35, 10.53], [3.76, 4.07, 10.72], [3.76, 6.58, 10.74], [7.52, 6.78, 10.78], [0.0, 2.66, 12.53], [3.76, 0.0, 12.53], [5.64, 6.65, 12.53], [1.88, 6.65, 12.53], [1.77, 9.23, 12.53], [1.99, 4.07, 12.53], [5.75, 9.23, 12.53], [5.53, 4.07, 12.53], [0.0, 6.72, 14.3], [3.76, 6.57, 14.3], [3.76, 3.99, 14.41], [0.0, 9.3, 14.41], [0.0, 1.25, 14.52], [3.76, 1.41, 14.52], [3.76, 7.98, 16.29], [0.0, 5.32, 16.29], [1.88, 1.33, 16.29], [5.64, 1.33, 16.29], [5.53, 3.91, 16.29], [5.75, 9.38, 16.29], [1.99, 3.91, 16.29], [1.77, 9.38, 16.29], [3.76, 1.41, 18.06], [0.0, 1.25, 18.06], [0.0, 9.3, 18.17], [3.76, 3.99, 18.17], [3.76, 6.57, 18.28], [0.0, 6.72, 18.28], [7.51, 2.66, 20.03], [3.78, 10.55, 19.93], [5.65, 6.63, 20.02], [1.88, 6.65, 20.04], [1.75, 9.22, 20.12], [1.98, 4.07, 20.04], [5.78, 9.2, 20.12], [5.53, 4.07, 20.03], [0.02, 6.71, 21.86], [3.78, 6.58, 21.77], [3.76, 4.02, 21.87], [0.0, 9.24, 21.99], [7.4, 1.21, 22.06], [3.81, 1.38, 21.92], [3.76, 8.14, 23.67], [0.14, 5.32, 23.84], [1.93, 1.29, 23.47], [5.53, 1.38, 23.74], [5.55, 3.93, 23.65], [5.84, 9.4, 23.98], [1.96, 3.73, 23.71], [1.74, 9.47, 23.96], [3.29, 1.4, 25.59], [3.85, 4.05, 25.59], [2.72, 6.41, 25.02], [4.36, 4.67, 50.91], [0.16, 10.3, 50.33], [6.91, 1.78, 50.33], [0.24, 3.82, 49.67], [5.15, 2.99, 49.51], [1.26, 1.59, 48.76], [6.03, 5.09, 48.96], [6.96, 0.13, 48.22], [6.91, 2.81, 47.85], [5.16, 1.47, 47.27], [4.44, 3.58, 47.27], [5.18, 5.61, 46.56], [0.15, 1.19, 46.39], [6.29, 3.34, 45.7], [1.0, 3.35, 45.7], [4.43, 1.9, 45.14], [4.43, 4.56, 44.72], [0.16, 10.34, 44.14], [6.94, 1.81, 44.14], [0.16, 3.83, 43.43], [5.17, 2.95, 43.28], [1.28, 1.57, 42.57], [6.02, 5.12, 42.57], [6.94, 0.13, 42.0], [6.94, 2.79, 41.57], [5.17, 1.48, 41.0], [4.43, 3.58, 41.0], [5.18, 5.6, 40.29], [0.16, 1.18, 40.14], [6.3, 3.34, 39.43], [1.01, 3.35, 39.43], [4.43, 1.9, 38.85], [4.43, 4.56, 38.43], [0.16, 10.34, 37.86], [6.94, 1.81, 37.86], [0.16, 3.83, 37.15], [5.17, 2.95, 37.0], [1.28, 1.57, 36.29], [6.02, 5.12, 36.28], [6.94, 0.13, 35.71], [6.94, 2.79, 35.29], [5.17, 1.48, 34.72], [4.43, 3.58, 34.72], [5.18, 5.6, 34.01], [0.16, 1.18, 33.86], [6.3, 3.34, 33.15], [1.01, 3.35, 33.14], [4.43, 1.9, 32.57], [4.43, 4.56, 32.15], [0.16, 10.34, 31.56], [6.94, 1.8, 31.59], [0.17, 3.83, 30.9], [5.17, 2.95, 30.74], [1.28, 1.55, 29.99], [6.01, 5.12, 30.03], [6.94, 0.1, 29.37], [6.96, 2.78, 29.06], [5.18, 1.5, 28.56], [4.39, 3.57, 28.4], [2.71, 2.01, 27.66], [0.09, 1.2, 27.54], [6.31, 3.39, 26.99], [1.01, 3.36, 26.98], [5.57, 1.39, 26.43], [6.87, 8.22, 50.91], [2.67, 3.21, 50.33], [1.9, 5.33, 50.33], [2.74, 7.36, 49.67], [0.14, 6.53, 49.51], [3.77, 5.14, 48.76], [1.02, 8.63, 48.96], [1.94, 3.67, 48.22], [1.9, 6.35, 47.85], [0.14, 5.01, 47.27], [6.95, 7.12, 47.27], [0.17, 9.15, 46.56], [2.66, 4.73, 46.39], [1.27, 6.89, 45.7], [3.51, 6.89, 45.7], [6.94, 5.45, 45.14], [6.94, 8.11, 44.72], [2.66, 3.25, 44.14], [1.92, 5.35, 44.14], [2.67, 7.38, 43.43], [0.16, 6.49, 43.28], [3.79, 5.12, 42.57], [1.01, 8.67, 42.57], [1.93, 3.67, 42.0], [1.92, 6.34, 41.57], [0.16, 5.02, 41.0], [6.94, 7.12, 41.0], [0.16, 9.15, 40.29], [2.67, 4.72, 40.14], [1.28, 6.89, 39.43], [3.51, 6.89, 39.43], [6.94, 5.45, 38.85], [6.94, 8.11, 38.43], [2.66, 3.25, 37.86], [1.92, 5.35, 37.86], [2.67, 7.38, 37.15], [0.16, 6.49, 37.0], [3.79, 5.12, 36.29], [1.01, 8.67, 36.28], [1.93, 3.67, 35.71], [1.92, 6.34, 35.29], [0.16, 5.02, 34.72], [6.94, 7.12, 34.72], [0.16, 9.15, 34.01], [2.67, 4.72, 33.86], [1.28, 6.89, 33.15], [3.51, 6.89, 33.14], [6.94, 5.45, 32.57], [6.94, 8.11, 32.15], [2.67, 3.24, 31.59], [1.92, 5.35, 31.59], [2.66, 7.39, 30.89], [0.16, 6.5, 30.73], [3.78, 5.1, 30.04], [1.0, 8.68, 29.98], [1.94, 3.65, 29.46], [1.9, 6.39, 29.03], [0.19, 5.03, 28.52], [6.94, 7.13, 28.37], [5.2, 5.57, 27.82], [2.62, 4.76, 27.69], [1.32, 6.86, 26.81], [3.61, 6.85, 26.97], [6.94, 5.5, 26.42], [1.85, 1.13, 50.91], [5.17, 6.76, 50.33], [4.4, 8.87, 50.33], [5.25, 0.27, 49.67], [2.65, 10.08, 49.51], [6.27, 8.68, 48.76], [3.52, 1.54, 48.96], [4.45, 7.22, 48.22], [4.41, 9.9, 47.85], [2.65, 8.56, 47.27], [1.93, 0.03, 47.27], [2.67, 2.06, 46.56], [5.16, 8.28, 46.39], [3.78, 10.43, 45.7], [6.01, 10.44, 45.7], [1.93, 8.99, 45.14], [1.92, 1.02, 44.72], [5.17, 6.79, 44.14], [4.43, 8.9, 44.14], [5.18, 0.29, 43.43], [2.67, 10.04, 43.28], [6.3, 8.66, 42.57], [3.51, 1.58, 42.57], [4.43, 7.22, 42.0], [4.43, 9.88, 41.57], [2.66, 8.57, 41.0], [1.92, 0.04, 41.0], [2.67, 2.06, 40.29], [5.17, 8.27, 40.14], [3.79, 10.43, 39.43], [6.02, 10.44, 39.43], [1.93, 8.99, 38.85], [1.92, 1.02, 38.43], [5.17, 6.79, 37.86], [4.43, 8.9, 37.86], [5.18, 0.29, 37.15], [2.67, 10.04, 37.0], [6.3, 8.66, 36.29], [3.51, 1.58, 36.28], [4.43, 7.22, 35.71], [4.43, 9.88, 35.29], [2.66, 8.57, 34.72], [1.92, 0.04, 34.72], [2.67, 2.06, 34.01], [5.17, 8.27, 33.86], [3.79, 10.43, 33.15], [6.02, 10.44, 33.14], [1.93, 8.99, 32.57], [1.92, 1.02, 32.15], [5.17, 6.8, 31.6], [4.43, 8.9, 31.58], [5.19, 0.29, 30.9], [2.66, 10.04, 30.71], [6.29, 8.65, 30.03], [3.49, 1.57, 30.02], [4.45, 7.2, 29.48], [4.42, 9.91, 29.05], [2.69, 8.55, 28.41], [1.88, 0.03, 28.33], [0.15, 9.14, 27.71], [5.14, 8.31, 27.66], [3.86, 10.35, 26.91], [6.11, 9.75, 26.23], [1.82, 9.09, 26.28]], "relaxed_positions_A": [[3.78, 6.37, 6.69], [3.76, 4.11, 7.21], [3.76, 1.55, 7.03], [3.76, 7.93, 8.52], [7.52, 5.18, 9.1], [2.06, 1.17, 8.87], [5.46, 1.18, 8.87], [5.6, 3.83, 8.83], [5.71, 9.4, 8.77], [1.92, 3.83, 8.82], [1.8, 9.39, 8.77], [3.76, 1.48, 10.64], [0.0, 1.29, 10.42], [0.0, 9.35, 10.53], [3.76, 4.07, 10.72], [3.76, 6.58, 10.74], [7.52, 6.78, 10.78], [0.0, 2.66, 12.53], [3.76, 0.0, 12.53], [5.64, 6.65, 12.53], [1.88, 6.65, 12.53], [1.77, 9.23, 12.53], [1.99, 4.07, 12.53], [5.75, 9.23, 12.53], [5.53, 4.07, 12.53], [0.0, 6.72, 14.3], [3.76, 6.57, 14.3], [3.76, 3.99, 14.41], [0.0, 9.3, 14.41], [0.0, 1.25, 14.52], [3.76, 1.41, 14.52], [3.76, 7.98, 16.29], [0.0, 5.32, 16.29], [1.88, 1.33, 16.29], [5.64, 1.33, 16.29], [5.53, 3.91, 16.29], [5.75, 9.38, 16.29], [1.99, 3.91, 16.29], [1.77, 9.38, 16.29], [3.76, 1.41, 18.06], [0.0, 1.25, 18.06], [0.0, 9.3, 18.17], [3.76, 3.99, 18.17], [3.76, 6.57, 18.28], [0.0, 6.72, 18.28], [7.52, 2.67, 20.06], [3.79, 10.55, 19.96], [5.66, 6.64, 20.05], [1.89, 6.65, 20.05], [1.75, 9.23, 20.08], [1.99, 4.08, 20.01], [5.79, 9.2, 20.1], [5.54, 4.07, 20.0], [0.02, 6.7, 21.86], [3.78, 6.61, 21.78], [3.77, 4.04, 21.89], [0.02, 9.25, 22.01], [7.43, 1.21, 22.04], [3.87, 1.4, 21.9], [3.78, 8.18, 23.69], [0.24, 5.42, 23.96], [1.98, 1.28, 23.44], [5.57, 1.48, 23.76], [5.58, 4.0, 23.63], [5.85, 9.45, 23.97], [1.96, 3.72, 23.66], [1.74, 9.47, 23.89], [3.24, 1.33, 25.61], [3.82, 4.05, 25.6], [2.73, 6.42, 25.01], [4.33, 4.64, 50.96], [0.13, 10.27, 50.38], [6.88, 1.75, 50.38], [0.21, 3.78, 49.72], [5.12, 2.95, 49.56], [1.23, 1.56, 48.81], [6.0, 5.05, 49.01], [6.93, 0.09, 48.27], [6.88, 2.77, 47.9], [5.13, 1.43, 47.32], [4.41, 3.54, 47.32], [5.15, 5.57, 46.61], [0.12, 1.15, 46.44], [6.26, 3.31, 45.75], [0.97, 3.31, 45.75], [4.4, 1.87, 45.19], [4.4, 4.53, 44.77], [0.13, 10.3, 44.19], [6.91, 1.77, 44.19], [0.13, 3.8, 43.48], [5.14, 2.91, 43.33], [1.25, 1.54, 42.62], [5.99, 5.09, 42.62], [6.91, 0.1, 42.04], [6.91, 2.76, 41.62], [5.14, 1.44, 41.05], [4.4, 3.55, 41.05], [5.15, 5.57, 40.34], [0.13, 1.14, 40.19], [6.27, 3.31, 39.48], [0.98, 3.31, 39.48], [4.4, 1.87, 38.9], [4.4, 4.53, 38.48], [0.13, 10.3, 37.91], [6.91, 1.77, 37.91], [0.13, 3.8, 37.2], [5.14, 2.91, 37.05], [1.25, 1.54, 36.34], [5.99, 5.09, 36.33], [6.91, 0.1, 35.76], [6.91, 2.76, 35.34], [5.14, 1.44, 34.77], [4.4, 3.55, 34.77], [5.15, 5.57, 34.06], [0.13, 1.14, 33.91], [6.27, 3.31, 33.2], [0.98, 3.31, 33.19], [4.4, 1.87, 32.62], [4.4, 4.53, 32.2], [0.13, 10.31, 31.62], [6.91, 1.77, 31.62], [0.13, 3.79, 30.94], [5.14, 2.92, 30.78], [1.25, 1.52, 30.04], [5.98, 5.09, 30.06], [6.91, 0.07, 29.43], [6.93, 2.75, 29.07], [5.14, 1.45, 28.6], [4.39, 3.52, 28.41], [2.67, 1.97, 27.72], [0.06, 1.11, 27.57], [6.32, 3.34, 26.97], [1.0, 3.36, 26.98], [5.51, 1.36, 26.46], [6.84, 8.18, 50.96], [2.64, 3.18, 50.38], [1.87, 5.29, 50.38], [2.71, 7.33, 49.72], [0.11, 6.5, 49.56], [3.74, 5.1, 48.81], [0.99, 8.6, 49.01], [1.91, 3.64, 48.27], [1.87, 6.32, 47.9], [0.11, 4.98, 47.32], [6.92, 7.09, 47.32], [0.14, 9.12, 46.61], [2.63, 4.7, 46.44], [1.24, 6.85, 45.75], [3.48, 6.86, 45.75], [6.91, 5.41, 45.19], [6.91, 8.07, 44.77], [2.63, 3.22, 44.19], [1.9, 5.32, 44.19], [2.64, 7.34, 43.48], [0.13, 6.46, 43.33], [3.76, 5.08, 42.62], [0.98, 8.63, 42.62], [1.9, 3.64, 42.04], [1.89, 6.3, 41.62], [0.13, 4.99, 41.05], [6.91, 7.09, 41.05], [0.13, 9.11, 40.34], [2.64, 4.69, 40.19], [1.25, 6.85, 39.48], [3.48, 6.86, 39.48], [6.91, 5.41, 38.9], [6.91, 8.07, 38.48], [2.63, 3.22, 37.91], [1.9, 5.32, 37.91], [2.64, 7.34, 37.2], [0.13, 6.46, 37.05], [3.76, 5.08, 36.34], [0.98, 8.63, 36.33], [1.9, 3.64, 35.76], [1.89, 6.3, 35.34], [0.13, 4.99, 34.77], [6.91, 7.09, 34.77], [0.13, 9.11, 34.06], [2.64, 4.69, 33.91], [1.25, 6.85, 33.2], [3.48, 6.86, 33.19], [6.91, 5.41, 32.62], [6.91, 8.07, 32.2], [2.63, 3.21, 31.64], [1.89, 5.32, 31.62], [2.64, 7.35, 30.94], [0.13, 6.47, 30.78], [3.75, 5.07, 30.09], [0.97, 8.64, 30.04], [1.91, 3.62, 29.5], [1.88, 6.35, 29.07], [0.15, 4.99, 28.55], [6.91, 7.1, 28.38], [5.15, 5.55, 27.85], [2.6, 4.72, 27.73], [1.31, 6.83, 26.83], [3.58, 6.82, 27.02], [6.88, 5.47, 26.45], [1.82, 1.09, 50.96], [5.14, 6.72, 50.38], [4.37, 8.84, 50.38], [5.22, 0.24, 49.72], [2.62, 10.04, 49.56], [6.24, 8.65, 48.81], [3.49, 1.51, 49.01], [4.42, 7.18, 48.27], [4.38, 9.86, 47.9], [2.62, 8.52, 47.32], [1.9, -0.0, 47.32], [2.64, 2.03, 46.61], [5.13, 8.24, 46.44], [3.75, 10.4, 45.75], [5.98, 10.4, 45.75], [1.9, 8.96, 45.19], [1.89, 0.98, 44.77], [5.14, 6.76, 44.19], [4.4, 8.86, 44.19], [5.15, 0.25, 43.48], [2.64, 10.0, 43.33], [6.27, 8.63, 42.62], [3.48, 1.54, 42.62], [4.4, 7.18, 42.04], [4.4, 9.85, 41.62], [2.63, 8.53, 41.05], [1.9, 0.0, 41.05], [2.64, 2.02, 40.34], [5.14, 8.23, 40.19], [3.76, 10.4, 39.48], [5.99, 10.4, 39.48], [1.9, 8.96, 38.9], [1.89, 0.98, 38.48], [5.14, 6.76, 37.91], [4.4, 8.86, 37.91], [5.15, 0.25, 37.2], [2.64, 10.0, 37.05], [6.27, 8.63, 36.34], [3.48, 1.54, 36.33], [4.4, 7.18, 35.76], [4.4, 9.85, 35.34], [2.63, 8.53, 34.77], [1.9, 0.0, 34.77], [2.64, 2.02, 34.06], [5.14, 8.23, 33.91], [3.76, 10.4, 33.2], [5.99, 10.4, 33.19], [1.9, 8.96, 32.62], [1.89, 0.98, 32.2], [5.15, 6.76, 31.65], [4.4, 8.86, 31.63], [5.16, 0.26, 30.96], [2.63, 10.01, 30.77], [6.27, 8.61, 30.07], [3.46, 1.55, 30.06], [4.43, 7.16, 29.51], [4.39, 9.87, 29.12], [2.66, 8.51, 28.51], [1.86, -0.02, 28.42], [0.15, 9.11, 27.76], [5.11, 8.32, 27.7], [3.86, 10.3, 26.96], [6.14, 9.74, 26.26], [1.88, 9.04, 26.37]], "largest_force_eV_per_A": 0.032}, "notes_on_the_results": {"warnings": ["MgSc₂S₄'s bare levels, and so the dipole, are those of its partly filled plane, and may be far from a real surface's. So may the line-up, where the crystals hardly bond.", "Alone, the slab of FeSi has states deep in its gap, as a face that isn't fully reconstructed does. Its bare levels, the dipole and the work may therefore be far from a real surface's, and so may the line-up where the crystals hardly bond.", "The joined cell has rearranged, moving an atom of S in MgSc₂S₄ by 1.3 Å and an atom of Si in FeSi by 1.2 Å, and another search could end elsewhere.", "Alone, the slab of MgSc₂S₄ has rearranged, moving an atom of S by 1.5 Å. Its bare levels are that slab's, and the work is measured against it."]}, "run_times": ["structure search with the learned potential PET-MAD and D3 (262 atoms): 611 s on 16 vCPUs (AMD EPYC).", "r²SCAN+rVV10 potentials and edges of a bulk crystal in our DFT code, 2 runs (8 to 14 atoms): 6 to 10 s each on 16 vCPUs (AMD EPYC).", "HSE06 band edges of a bulk crystal in our DFT code, 2 runs (8 to 14 atoms): 10 to 12 s each on 16 vCPUs (AMD EPYC).", "r²SCAN+rVV10 relaxation of a slab in our DFT code, 3 runs (70 to 262 atoms): 86 to 1,512 s each on 16 vCPUs (Intel Xeon).", "r²SCAN+rVV10 single point of a slab in our DFT code, 3 runs (70 to 262 atoms): 34 to 494 s each on 16 vCPUs (Intel Xeon)."]}